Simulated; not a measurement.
{"property": "local vibrational modes of a defect", "host": "bixbyite Y₂O₃", "formula": "Y2O3", "defect": "Si on a site of Y", "symbol": "Si_Y", "charge": "+2", "space_group_of_the_host": "Ia-3", "series": ["Local modes of an atom on a site of Y in bixbyite Y₂O₃", "Local modes of Si_Y in bixbyite Y₂O₃, by charge", "Local modes of Si_Y(+2) across hosts"], "method": "Every value is calculated by DFT, and not measured, in the plane-wave PAW program VASP 6.6.1, and is in the meta-GGA r²SCAN unless it's under another method's name. The cell has 80 sites, on the lattice of r²SCAN in our DFT code, with one mean-value k-point, a cutoff of 500 eV and the PAW files O_GW_new, Si and Y_sv. Its charge has a uniform background, and its forces no correction for that. Each run began with a rough one in PBEsol, from neutral atoms, whose mismatch in charge can set off a BRMIX warning there. The form and spin that it starts from were the lowest at this charge in HSE06, in a search of many sites, shapes and spins in our DFT code, on an earlier build, in which this charge is stable for some Fermi levels. That leaves out states whose carrier spreads into the host's bands. Such a search misses a lower form in about 4% of cases. r²SCAN relaxed that start, and moved the light atom (Si#1) by ±0.02 Å along three axes. The other force constants began as the perfect supercell's in r²SCAN, with guessed springs for new bonds. Those that a local mode needs were then calculated, by further moves along it, until at least 95% of it lay along calculated moves. That analysis is by our own code. To compare methods, the screened hybrid HSE06 and the GGAs PBEsol and RPBE were each set to relax the defect in that cell, and to move it there along the highest of those modes, up to three (only the highest of a degenerate set), allowing for a small change in their shape. All keep that one lattice. Each method's own would change its values. There is no dispersion term, spin–orbit coupling, temperature or zero-point expansion of the lattice.", "lab_check": "For modes of heavier atoms, r²SCAN passed a check against 45 measured lines in semiconductors, with none in an oxide. It found no mode for one. Its harmonic values of the rest were 2.0% off on average and 9% at worst, and its changes between defects in one host were 8% off, with the right sign in 269 of the 270 that were over 3%. HSE06 was about 2% off, and PBEsol and RPBE 3 to 4% too low. Over both H and heavier atoms, 45 isotope shifts were 4.6% off. Most of the measured lines were read in abstracts, reviews and tables, and no mode in a gap of the host's bands was among them.", "known_error": "In 95 defects in oxides, nitrides and other crystals with wide gaps, a cell of about twice this size changed local modes by 0.5% on average and 2.6% at most, but for one that relaxed otherwise. A 2×2×2 k-mesh changed those of about 120 defects by 0.2% on average and 3% at most. Harder PAW files at 950 eV changed 115 defects' modes by 0.5% on average and 7% at most. Moving every atom changed three defects' by at most 0.2%. A mode near a band's edge can count as local in one cell and not in another, and one can be missed if it's weakly localised, above all in a gap, or if it lies mostly on a displaced neighbour. Under 1,000 cm⁻¹ HSE06's values, which come from its forces, are now and then rough. ", "definitions": "A local mode here lies outside the perfect crystal's phonon bands (over 1% above their top, or in a gap and 2.5% clear of them), and has at least 30% of its kinetic energy on the light atoms and their neighbours. The defect's other atoms may have modes of their own, which are given apart, and only where they were calculated and lie over 2% above the bands. The point group is that of the atoms within about 3 Å of the defect, to 0.05 Å. Modes that it makes degenerate are given as one, at their mean, since the cell's shape and its k-points can split them, and can lower the point group too. Wavenumbers are harmonic unless they're called anharmonic, and are for each element's commonest isotope. Whether a mode shows in infrared absorption or Raman scattering isn't calculated. A light atom's force constants and own wavenumbers are with every other atom held, along its three principal axes, and aren't lines of a spectrum. Its quartiles are those of the wavenumbers among which its kinetic energy along that axis is shared once all atoms move. Inside the host's bands these are rough, since they rest mostly on the perfect crystal's force constants, and are no sharp lines. A small v is a vacancy.", "structure_in_r²SCAN": {"shape": "One Si lies 0.34 Å from a 6-fold site of Y, with 4 O at 1.68 to 1.69 Å.", "point_group": "C1, but within 0.15 Å of C2", "atoms_Å": {"Si#1": "0.000 0.000 0.000", "O#2": "1.026 -0.919 0.960", "O#3": "-0.900 -0.932 -1.074", "O#4": "-0.873 1.027 1.010", "O#5": "1.025 0.923 -0.971", "O#6": "-1.868 1.814 -1.484"}, "largest_force_left_eV/Å": 0.004}, "electrons_in_r²SCAN": {"net_spin_μB": 1, "moments_in_the_atoms'_spheres_μB": {"O#4": 0.06, "O#6": 0.59}, "least_gap_within_one_spin_at_the_k_point_eV": 0.52, "energies_of_other_net_spins_above_it_unrelaxed_eV": {"3 μB": 4.66}}, "top_of_the_host's_phonon_bands_in_r²SCAN": "619 cm⁻¹, from the force constants of a perfect cell of 160 sites. Those lack the long-range field of the longest longitudinal optical waves, which may lie higher, or in a gap. Without that field a gap among the optical bands can also close, and a mode in it then isn't listed.", "local_modes": [{"r²SCAN_wavenumber_cm⁻¹": 794, "degeneracy": 1, "lies": "28% above the host's phonon bands", "motion": "It mainly stretches O#2–Si#1.", "shares_of_its_kinetic_energy": {"O#2": 0.46, "Si#1": 0.41, "O#3": 0.07}, "moves_for_a_longest_of_1": {"Si#1": "-0.46 0.19 -0.52", "O#2": "0.60 -0.57 0.57", "O#3": "0.24 0.20 0.26", "O#4": "0.00 0.04 0.07"}, "changes_of_bonds_with_those_moves": {"Si#1–O#2": 1.68, "Si#1–O#3": -0.88, "Si#1–O#5": -0.16}, "direction_of_Si#1's_move": "16° from a ⟨110⟩ direction", "isotopes_in_r²SCAN": [{"change": "³⁰Si in place of ²⁸Si at Si#1", "wavenumber_cm⁻¹": 783, "shift_cm⁻¹": -10.7}, {"change": "¹⁸O in place of ¹⁶O at O#2", "wavenumber_cm⁻¹": 780, "shift_cm⁻¹": -14.2}], "by_method_cm⁻¹": {"r²SCAN": 794, "HSE06": 802, "PBEsol": 748, "RPBE": 755}, "methods'_range_as_%_of_their_mean": 7.1}, {"r²SCAN_wavenumber_cm⁻¹": 774, "degeneracy": 1, "lies": "25% above the host's phonon bands", "shares_of_its_kinetic_energy": {"Si#1": 0.38, "O#5": 0.32, "O#4": 0.15, "O#3": 0.06, "O#2": 0.03}, "moves_for_a_longest_of_1": {"Si#1": "-0.52 0.20 0.61", "O#2": "0.22 -0.20 0.15", "O#3": "-0.19 -0.26 -0.28", "O#4": "0.37 -0.40 -0.42", "O#5": "0.61 0.54 -0.58", "O#6": "0.04 -0.01 -0.03"}, "changes_of_bonds_with_those_moves": {"Si#1–O#2": 0.4, "Si#1–O#3": 0.64, "Si#1–O#4": -1.45, "Si#1–O#5": 1.56}, "direction_of_Si#1's_move": "14° from a ⟨110⟩ direction", "isotopes_in_r²SCAN": [{"change": "³⁰Si in place of ²⁸Si at Si#1", "wavenumber_cm⁻¹": 765, "shift_cm⁻¹": -9.3}, {"change": "¹⁸O in place of ¹⁶O at O#5", "wavenumber_cm⁻¹": 771, "shift_cm⁻¹": -3.6}], "by_method_cm⁻¹": {"r²SCAN": 774, "HSE06": 788, "PBEsol": 745, "RPBE": 759}, "methods'_range_as_%_of_their_mean": 5.7}, {"r²SCAN_wavenumber_cm⁻¹": 766, "degeneracy": 1, "lies": "24% above the host's phonon bands", "shares_of_its_kinetic_energy": {"Si#1": 0.41, "O#5": 0.27, "O#4": 0.12, "O#3": 0.12}, "moves_for_a_longest_of_1": {"Si#1": "-0.24 -0.89 -0.10", "O#2": "-0.13 0.20 -0.12", "O#3": "0.34 0.42 0.40", "O#4": "-0.32 0.45 0.38", "O#5": "0.58 0.61 -0.54"}, "changes_of_bonds_with_those_moves": {"Si#1–O#2": -0.53, "Si#1–O#3": -1.35, "Si#1–O#4": 1.14, "Si#1–O#5": 1.57}, "direction_of_Si#1's_move": "16° from a ⟨100⟩ direction", "isotopes_in_r²SCAN": [{"change": "³⁰Si in place of ²⁸Si at Si#1", "wavenumber_cm⁻¹": 756, "shift_cm⁻¹": -10.5}, {"change": "¹⁸O in place of ¹⁶O at O#5", "wavenumber_cm⁻¹": 749, "shift_cm⁻¹": -17.5}], "by_method_cm⁻¹": {"r²SCAN": 766, "HSE06": 770, "PBEsol": 729, "RPBE": 731}, "methods'_range_as_%_of_their_mean": 5.5}, {"r²SCAN_wavenumber_cm⁻¹": 735, "degeneracy": 1, "lies": "19% above the host's phonon bands", "motion": "It's mostly a motion of other atoms, with under a tenth of its kinetic energy on Si#1.", "shares_of_its_kinetic_energy": {"O#3": 0.34, "O#4": 0.32, "O#2": 0.14, "Si#1": 0.09, "O#5": 0.08}, "moves_for_a_longest_of_1": {"Si#1": "0.37 0.06 -0.04", "O#2": "0.33 -0.40 0.39", "O#3": "-0.62 -0.54 -0.57", "O#4": "-0.58 0.58 0.50", "O#5": "0.23 0.30 -0.29"}, "changes_of_bonds_with_those_moves": {"Si#1–O#2": 0.47, "Si#1–O#3": 1.2, "Si#1–O#4": 1.14, "Si#1–O#5": 0.19}, "isotopes_in_r²SCAN": [{"change": "³⁰Si in place of ²⁸Si at Si#1", "wavenumber_cm⁻¹": 732, "shift_cm⁻¹": -2.6}]}], "light_atoms_in_r²SCAN": [{"atom": "Si#1", "neighbours_Å": {"O#2": 1.679, "O#3": 1.683, "O#4": 1.685, "O#5": 1.687}, "principal_axes": [{"axis": "0.62 -0.12 0.77", "force_constant_eV/Å²": 35.9, "own_wavenumber_cm⁻¹": 591, "quartiles_cm⁻¹": [250, 530, 790]}, {"axis": "0.46 -0.74 -0.49", "force_constant_eV/Å²": 34.0, "own_wavenumber_cm⁻¹": 574, "quartiles_cm⁻¹": [230, 530, 770]}, {"axis": "-0.63 -0.66 0.40", "force_constant_eV/Å²": 31.6, "own_wavenumber_cm⁻¹": 555, "quartiles_cm⁻¹": [260, 480, 770]}]}], "bonds_by_method_Å": {"mean from Si#1 to O#2, O#3, O#4 and O#5": {"r²SCAN": 1.683, "HSE06": 1.681, "PBEsol": 1.696, "RPBE": 1.696}}, "host_crystal": {"primitive_cell_Å": ["5.3045 5.3045 5.3045", "5.3045 -5.3045 -5.3045", "-5.3045 5.3045 -5.3045"], "supercell_matrices": {"80 sites": [[1, 0, 1], [0, 1, 1], [-1, -1, 0]]}}, "run_times": ["r²SCAN relaxation, force constants and local modes, in VASP, in the small cell (80 atoms): 5,660 s on 16 vCPUs (AMD EPYC).", "HSE06 relaxation and displacements, in VASP, in the small cell (80 atoms): 11,415 s on 32 vCPUs (AMD EPYC).", "PBEsol relaxation and displacements, in VASP, in the small cell (80 atoms): 3,452 s on 16 vCPUs (AMD EPYC).", "RPBE relaxation and displacements, in VASP, in the small cell (80 atoms): 2,196 s on 16 vCPUs (Intel Xeon).", "r²SCAN single point at another spin, in VASP, in the small cell (80 atoms): 387 s on 16 vCPUs (AMD EPYC)."]}